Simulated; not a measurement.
{"series": "Thermal ALD on Cu(111) from Cu(dmap)2", "what_changes": "the co-reactant", "about": "These values are gathered from the members' own records, and the series may have further members that aren't given here. A pair of members is compared in the methods that have both. The methods disagree on it if two put it in opposite orders, each by more than any stated margin, and it's otherwise too close to tell if one is within that margin. Signs are counted likewise. A percentage is null where the mean size is within the margin. Agreement between methods doesn't show that they're right.", "quantities": [{"quantity": "the lowest temperature at which the film grows, limited or not, in K", "methods_and_checks": ["Our own mean-field simulations of thermal ALD on one face of the film, every 25 °C from 50 to 650 °C, with rate constants from plane-wave DFT: rev-vdW-DF2's structures and vibrations, and each functional's single points. Doses are 10 Pa of the precursor for 2 s and 100 Pa of each co-reactant for 10 s. optB88-vdW is close kin to rev-vdW-DF2, and RPBE has no dispersion, which can give a molecule a false barrier to landing. The model has only the film's own surface and buries free carbon only where a quantity says so, so it can miss the decomposition that ends a real window. It assumes that by-products never return, so that an uphill cycle can run, that a dose of Si or B limits itself, and that just one layer of a compound film can react in a cycle, and mixes freely. It also assumes that H and a co-reactant's own species don't crowd the precursor's, though in DFT's layers they do. Many windows rest on that, so a note gives rev-vdW-DF2's value with shared crowding where it differs. Each cycle has its own list of steps, whose choice can change a carbon-bearing precursor's growth hundreds of times, and decide whether there is any. A full layer can jam, since a step's products need their whole size in it, which can give a false lack of growth. Growth can be very sensitive to those sizes: making one residue 7% smaller cut one cycle's a hundredfold, and giving fragments that differ only in H their own sizes, in place of one, moved some onsets by over 200 K, in several functionals alike. Growth counts as the film's where it's near its composition, the precursor doesn't go on depositing with its residues, and no one foreign solid stays favoured, with over one atom a nm² of its foreign elements on the face, through all the doses (in unlimited growth, the precursor's) of the last cycle, or of most of the last ones where they swing. One usually is after some dose, so a real film may be impure. Growth doesn't count as self-limited where a longer dose of the precursor, or of a co-reactant with Al or Zn, was found to raise the deposit steeply, to several layers. All four functionals put every checked deposition from a halide, a carbonyl or RuO4 too far uphill, by about half of its enthalpy's mean size, so a lack of growth, or etching, may be false even where they agree. This model missed our pass mark against published processes (70% of each outcome right, and temperatures within 50 K, better than guessing their median and 75% in order). So did an earlier version, whose cases guided its changes. It ran at its own doses, on flat faces, and is fitted to no case, but wasn't built blind to any. Growth counted, self-limited or not, at any temperature that the paper tried, unless one foreign solid stayed favoured. The figures are rev-vdW-DF2's. Its new cases are too few for a pass. Of 6 processes that grew the metal, it grew it in 3, but all of those are just old cases with one more dose. In 6 that grew an oxide or a nitride, it grew no metal, but nothing else either. For 7 precursors, its temperatures of decomposition were a mean 219 K from the published ones (42% of the absolute temperature; +162 K with its sign), or 120 K (23%; +40 K) if their carbon can become graphite, against 85 K for guessing their median. Many of the published ones are only upper bounds, and one is disputed. On the old cases, which are no test of the changes, it grew the metal in 19 of the 24 that did (RPBE in 4, and rev-vdW-DF2 in 2 if every adsorbate crowds every other), and wrongly in 3 of the 11 that didn't. It was off by 78 K (16%; +58 K) in 18 lowest reported temperatures of growth, against 47 K for guessing, and by 267 K (50%; +255 K) in 8 of decomposition, or 126 K (24%; +37 K) with graphite, against 86 K. Temperatures outside 50 to 650 °C count as those ends, and without graphite 9 of the 15 precursors didn't decompose below 650 °C. Most of the processes that grew the metal burn the ligands of Ru, Rh or Ir, and none confirms the model's growth from a chloride, or of a silicide or an aluminide. The model also missed our pass mark on published processes for Co, Cu, Ni, Pt, W and four nitrides, with no silicide or aluminide among them. They were listed beforehand, but the model was then changed after runs on closely related cycles, and a few weren't calculated. In rev-vdW-DF2 it grew the metal in 13 of 15 that did (7 if every adsorbate crowds every other, and 4 in RPBE), though two of those were only a Cu precursor's own decomposition. The count stayed at 13 until more of nitrogen's steps were added, which made it 14, but that came after these results had been seen, so the gain is no test. It grew the metal in just 2 of 12 more that had been set aside as poorer tests. It grew a conducting nitride in 2 of 10 that did, and only from 450 °C. Of 28 that gave an oxide, another nitride or nothing, it wrongly grew the conductor in 11 (4 with that crowding), and nothing in 14. With O₂ or O₃ as the only co-reactant, all 12 processes of Co, Cu, Ni and W really gave oxides, but it gave the metal in 7. It was off by a mean 122 K (23% of the absolute temperature; +89 K with its sign) in 11 lowest reported temperatures of growth, most of all on the nitrides, against 79 K for guessing their median. In 11 temperatures of decomposition, many only bounds and none on Cu or Ni, it was off by 264 K (51%; +264 K), or 135 K (26%; +84 K) with graphite, against 66 K. Those figures count as 650 °C the 2 that didn't grow below that, and the 7 that didn't decompose (1 with graphite)."], "members": [{"member": "(CH3)2NNH2", "note": "None up to 923 K in RPBE. Perhaps lower in rev-vdW-DF2, r²SCAN+rVV10 and optB88-vdW. Published ALD with this precursor runs at 80 to 175 °C, so any deposition by itself there, and the unlimited growth that follows from it, are probably false. As the precursor lands, a ligand already lets go of much of its hold on the metal, so its binding includes that, and its first barriers aren't those of the whole molecule. Whether a search finds such a form is partly chance, and can make similar precursors' binding differ by over 2 eV. The precursor's carbon has no sink in the model's main runs, so any that stays shuts the face, and limits the growth by assumption. A lack of deposition by the precursor alone, or a window's upper end, is therefore no sign that it's stable. In the other limit, if its carbon can also become graphite with no barrier, which may be too easy, the precursor alone first goes on depositing at 50 °C in rev-vdW-DF2. Only bare C atoms and chains become graphite, so any other fragments can jam the face, and delay that by over 100 K. Near or below the simulated amounts of N*, DFT's layers rebuild the face or react, so their saturation is unsure, and a real face may go on reacting.", "rev-vdW-DF2": 323.0, "r²SCAN+rVV10": 323.0, "optB88-vdW": 323.0}, {"member": "(CH3)3CNH2", "note": "None up to 923 K in RPBE. Perhaps lower in rev-vdW-DF2, r²SCAN+rVV10 and optB88-vdW. Published ALD with this precursor runs at 80 to 175 °C, so any deposition by itself there, and the unlimited growth that follows from it, are probably false. As the precursor lands, a ligand already lets go of much of its hold on the metal, so its binding includes that, and its first barriers aren't those of the whole molecule. Whether a search finds such a form is partly chance, and can make similar precursors' binding differ by over 2 eV. The precursor's carbon has no sink in the model's main runs, so any that stays shuts the face, and limits the growth by assumption. A lack of deposition by the precursor alone, or a window's upper end, is therefore no sign that it's stable. In the other limit, if its carbon can also become graphite with no barrier, which may be too easy, the precursor alone first goes on depositing at 50 °C in rev-vdW-DF2. Only bare C atoms and chains become graphite, so any other fragments can jam the face, and delay that by over 100 K.", "rev-vdW-DF2": 323.0, "r²SCAN+rVV10": 323.0, "optB88-vdW": 323.0}, {"member": "Al(CH3)3", "note": "None up to 923 K in RPBE. Perhaps lower in rev-vdW-DF2, r²SCAN+rVV10 and optB88-vdW. Published ALD with this precursor runs at 80 to 175 °C, so any deposition by itself there, and the unlimited growth that follows from it, are probably false. As the precursor lands, a ligand already lets go of much of its hold on the metal, so its binding includes that, and its first barriers aren't those of the whole molecule. Whether a search finds such a form is partly chance, and can make similar precursors' binding differ by over 2 eV. The precursor's carbon has no sink in the model's main runs, so any that stays shuts the face, and limits the growth by assumption. A lack of deposition by the precursor alone, or a window's upper end, is therefore no sign that it's stable. In the other limit, if its carbon can also become graphite with no barrier, which may be too easy, the precursor alone first goes on depositing at 50 °C in rev-vdW-DF2. Only bare C atoms and chains become graphite, so any other fragments can jam the face, and delay that by over 100 K.", "rev-vdW-DF2": 323.0, "r²SCAN+rVV10": 323.0, "optB88-vdW": 323.0}, {"member": "AlH3(N(CH3)3)", "note": "None up to 923 K in rev-vdW-DF2, r²SCAN+rVV10, optB88-vdW and RPBE. Published ALD with this precursor runs at 80 to 175 °C, so any deposition by itself there, and the unlimited growth that follows from it, are probably false. As the precursor lands, a ligand already lets go of much of its hold on the metal, so its binding includes that, and its first barriers aren't those of the whole molecule. Whether a search finds such a form is partly chance, and can make similar precursors' binding differ by over 2 eV. The precursor's carbon has no sink in the model's main runs, so any that stays shuts the face, and limits the growth by assumption. A lack of deposition by the precursor alone, or a window's upper end, is therefore no sign that it's stable. In the other limit, if its carbon can also become graphite with no barrier, which may be too easy, the precursor alone first goes on depositing at 50 °C in rev-vdW-DF2. Only bare C atoms and chains become graphite, so any other fragments can jam the face, and delay that by over 100 K."}, {"member": "B2H6", "note": "None up to 923 K in RPBE. Perhaps lower in rev-vdW-DF2, r²SCAN+rVV10 and optB88-vdW. Published ALD with this precursor runs at 80 to 175 °C, so any deposition by itself there, and the unlimited growth that follows from it, are probably false. As the precursor lands, a ligand already lets go of much of its hold on the metal, so its binding includes that, and its first barriers aren't those of the whole molecule. Whether a search finds such a form is partly chance, and can make similar precursors' binding differ by over 2 eV. The precursor's carbon has no sink in the model's main runs, so any that stays shuts the face, and limits the growth by assumption. A lack of deposition by the precursor alone, or a window's upper end, is therefore no sign that it's stable. In the other limit, if its carbon can also become graphite with no barrier, which may be too easy, the precursor alone first goes on depositing at 50 °C in rev-vdW-DF2. Only bare C atoms and chains become graphite, so any other fragments can jam the face, and delay that by over 100 K.", "rev-vdW-DF2": 323.0, "r²SCAN+rVV10": 323.0, "optB88-vdW": 323.0}, {"member": "CH3CH(CH3)OH", "note": "None up to 923 K in RPBE. Perhaps lower in rev-vdW-DF2, r²SCAN+rVV10 and optB88-vdW. Published ALD with this precursor runs at 80 to 175 °C, so any deposition by itself there, and the unlimited growth that follows from it, are probably false. As the precursor lands, a ligand already lets go of much of its hold on the metal, so its binding includes that, and its first barriers aren't those of the whole molecule. Whether a search finds such a form is partly chance, and can make similar precursors' binding differ by over 2 eV. The precursor's carbon has no sink in the model's main runs, so any that stays shuts the face, and limits the growth by assumption. A lack of deposition by the precursor alone, or a window's upper end, is therefore no sign that it's stable. In the other limit, if its carbon can also become graphite with no barrier, which may be too easy, the precursor alone first goes on depositing at 50 °C in rev-vdW-DF2. Only bare C atoms and chains become graphite, so any other fragments can jam the face, and delay that by over 100 K.", "rev-vdW-DF2": 323.0, "r²SCAN+rVV10": 323.0, "optB88-vdW": 323.0}, {"member": "CH3CH2I and then H2", "note": "None up to 923 K in RPBE. Perhaps lower in rev-vdW-DF2, r²SCAN+rVV10 and optB88-vdW. With shared crowding, 548 K. Published ALD with this precursor runs at 80 to 175 °C, so any deposition by itself there, and the unlimited growth that follows from it, are probably false. As the precursor lands, a ligand already lets go of much of its hold on the metal, so its binding includes that, and its first barriers aren't those of the whole molecule. Whether a search finds such a form is partly chance, and can make similar precursors' binding differ by over 2 eV. The precursor's carbon has no sink in the model's main runs, so any that stays shuts the face, and limits the growth by assumption. A lack of deposition by the precursor alone, or a window's upper end, is therefore no sign that it's stable. In the other limit, if its carbon can also become graphite with no barrier, which may be too easy, the precursor alone first goes on depositing at 50 °C in rev-vdW-DF2. Only bare C atoms and chains become graphite, so any other fragments can jam the face, and delay that by over 100 K. Up to 400 °C the film is etched as CuI in only some functionals (375 to 400 °C in RPBE), so that may be their error. At 375 °C that gas's vapour pressure is about 1e-5 Pa in rev-vdW-DF2, 1e-8 Pa in r²SCAN+rVV10, 1e-5 Pa in optB88-vdW and 1e2 Pa in RPBE.", "rev-vdW-DF2": 323.0, "r²SCAN+rVV10": 323.0, "optB88-vdW": 323.0}, {"member": "CH3CH2OH", "note": "None up to 923 K in RPBE. Perhaps lower in rev-vdW-DF2, r²SCAN+rVV10 and optB88-vdW. Published ALD with this precursor runs at 80 to 175 °C, so any deposition by itself there, and the unlimited growth that follows from it, are probably false. As the precursor lands, a ligand already lets go of much of its hold on the metal, so its binding includes that, and its first barriers aren't those of the whole molecule. Whether a search finds such a form is partly chance, and can make similar precursors' binding differ by over 2 eV. The precursor's carbon has no sink in the model's main runs, so any that stays shuts the face, and limits the growth by assumption. A lack of deposition by the precursor alone, or a window's upper end, is therefore no sign that it's stable. In the other limit, if its carbon can also become graphite with no barrier, which may be too easy, the precursor alone first goes on depositing at 50 °C in rev-vdW-DF2. Only bare C atoms and chains become graphite, so any other fragments can jam the face, and delay that by over 100 K.", "rev-vdW-DF2": 323.0, "r²SCAN+rVV10": 323.0, "optB88-vdW": 323.0}, {"member": "H2", "note": "None up to 923 K in RPBE. Perhaps lower in rev-vdW-DF2, r²SCAN+rVV10 and optB88-vdW. Published ALD with this precursor runs at 80 to 175 °C, so any deposition by itself there, and the unlimited growth that follows from it, are probably false. As the precursor lands, a ligand already lets go of much of its hold on the metal, so its binding includes that, and its first barriers aren't those of the whole molecule. Whether a search finds such a form is partly chance, and can make similar precursors' binding differ by over 2 eV. The precursor's carbon has no sink in the model's main runs, so any that stays shuts the face, and limits the growth by assumption. A lack of deposition by the precursor alone, or a window's upper end, is therefore no sign that it's stable. In the other limit, if its carbon can also become graphite with no barrier, which may be too easy, the precursor alone first goes on depositing at 50 °C in rev-vdW-DF2. Only bare C atoms and chains become graphite, so any other fragments can jam the face, and delay that by over 100 K.", "rev-vdW-DF2": 323.0, "r²SCAN+rVV10": 323.0, "optB88-vdW": 323.0}, {"member": "H2O", "note": "None up to 923 K in RPBE. Perhaps lower in rev-vdW-DF2. The cycles already deposit from 323 K in r²SCAN+rVV10 (solid CuO) and 323 K in optB88-vdW (solid Cu2O), and only the favouring of that solid keeps this from counting. How much of it would form wasn't calculated. Published ALD with this precursor runs at 80 to 175 °C, so any deposition by itself there, and the unlimited growth that follows from it, are probably false. As the precursor lands, a ligand already lets go of much of its hold on the metal, so its binding includes that, and its first barriers aren't those of the whole molecule. Whether a search finds such a form is partly chance, and can make similar precursors' binding differ by over 2 eV. The precursor's carbon has no sink in the model's main runs, so any that stays shuts the face, and limits the growth by assumption. A lack of deposition by the precursor alone, or a window's upper end, is therefore no sign that it's stable. In the other limit, if its carbon can also become graphite with no barrier, which may be too easy, the precursor alone first goes on depositing at 50 °C in rev-vdW-DF2. Only bare C atoms and chains become graphite, so any other fragments can jam the face, and delay that by over 100 K. Near or below the simulated amounts of O*, DFT's layers rebuild the face or react, so their saturation is unsure, and a real face may go on reacting.", "rev-vdW-DF2": 323.0, "r²SCAN+rVV10": 348.0, "optB88-vdW": 348.0}, {"member": "H2O2", "note": "None up to 923 K in RPBE. With shared crowding, 698 K. The cycles already deposit from 398 K in rev-vdW-DF2 (solid C), 498 K in r²SCAN+rVV10 (solid C) and 373 K in optB88-vdW (solid C), and only the favouring of that solid keeps this from counting. How much of it would form wasn't calculated. Published ALD with this precursor runs at 80 to 175 °C, so any deposition by itself there, and the unlimited growth that follows from it, are probably false. As the precursor lands, a ligand already lets go of much of its hold on the metal, so its binding includes that, and its first barriers aren't those of the whole molecule. Whether a search finds such a form is partly chance, and can make similar precursors' binding differ by over 2 eV. The precursor's carbon has no sink in the model's main runs, so any that stays shuts the face, and limits the growth by assumption. A lack of deposition by the precursor alone, or a window's upper end, is therefore no sign that it's stable. In the other limit, if its carbon can also become graphite with no barrier, which may be too easy, the precursor alone first goes on depositing at 50 °C in rev-vdW-DF2. Only bare C atoms and chains become graphite, so any other fragments can jam the face, and delay that by over 100 K. Near or below the simulated amounts of O*, DFT's layers rebuild the face or react, so their saturation is unsure, and a real face may go on reacting.", "rev-vdW-DF2": 423.0, "r²SCAN+rVV10": 523.0, "optB88-vdW": 498.0}, {"member": "HCHO", "note": "None up to 923 K in RPBE. Perhaps lower in rev-vdW-DF2, r²SCAN+rVV10 and optB88-vdW. Published ALD with this precursor runs at 80 to 175 °C, so any deposition by itself there, and the unlimited growth that follows from it, are probably false. As the precursor lands, a ligand already lets go of much of its hold on the metal, so its binding includes that, and its first barriers aren't those of the whole molecule. Whether a search finds such a form is partly chance, and can make similar precursors' binding differ by over 2 eV. The precursor's carbon has no sink in the model's main runs, so any that stays shuts the face, and limits the growth by assumption. A lack of deposition by the precursor alone, or a window's upper end, is therefore no sign that it's stable. In the other limit, if its carbon can also become graphite with no barrier, which may be too easy, the precursor alone first goes on depositing at 50 °C in rev-vdW-DF2. Only bare C atoms and chains become graphite, so any other fragments can jam the face, and delay that by over 100 K.", "rev-vdW-DF2": 323.0, "r²SCAN+rVV10": 323.0, "optB88-vdW": 323.0}, {"member": "HCOOH", "note": "None up to 923 K in RPBE. Perhaps lower in rev-vdW-DF2, r²SCAN+rVV10 and optB88-vdW. Published ALD with this precursor runs at 80 to 175 °C, so any deposition by itself there, and the unlimited growth that follows from it, are probably false. As the precursor lands, a ligand already lets go of much of its hold on the metal, so its binding includes that, and its first barriers aren't those of the whole molecule. Whether a search finds such a form is partly chance, and can make similar precursors' binding differ by over 2 eV. The precursor's carbon has no sink in the model's main runs, so any that stays shuts the face, and limits the growth by assumption. A lack of deposition by the precursor alone, or a window's upper end, is therefore no sign that it's stable. In the other limit, if its carbon can also become graphite with no barrier, which may be too easy, the precursor alone first goes on depositing at 50 °C in rev-vdW-DF2. Only bare C atoms and chains become graphite, so any other fragments can jam the face, and delay that by over 100 K.", "rev-vdW-DF2": 323.0, "r²SCAN+rVV10": 323.0, "optB88-vdW": 323.0}, {"member": "HI and then H2", "note": "None up to 923 K in RPBE. Perhaps lower in rev-vdW-DF2. With shared crowding, 573 K. The cycles already deposit from 323 K in r²SCAN+rVV10 (solid CuI) and 323 K in optB88-vdW (solid CuI), and only the favouring of that solid keeps this from counting. How much of it would form wasn't calculated. At 50 °C rev-vdW-DF2 favours solid CuI after HI, by 0.03 eV an atom. The model keeps such atoms on top, for another dose to remove, so a real film may be less pure, or that solid. Published ALD with this precursor runs at 80 to 175 °C, so any deposition by itself there, and the unlimited growth that follows from it, are probably false. As the precursor lands, a ligand already lets go of much of its hold on the metal, so its binding includes that, and its first barriers aren't those of the whole molecule. Whether a search finds such a form is partly chance, and can make similar precursors' binding differ by over 2 eV. The precursor's carbon has no sink in the model's main runs, so any that stays shuts the face, and limits the growth by assumption. A lack of deposition by the precursor alone, or a window's upper end, is therefore no sign that it's stable. In the other limit, if its carbon can also become graphite with no barrier, which may be too easy, the precursor alone first goes on depositing at 50 °C in rev-vdW-DF2. Only bare C atoms and chains become graphite, so any other fragments can jam the face, and delay that by over 100 K. Up to 400 °C the film is etched as CuI in only some functionals (250 to 400 °C in RPBE), so that may be their error. At 250 °C that gas's vapour pressure is about 1e-9 Pa in rev-vdW-DF2, 1e-13 Pa in r²SCAN+rVV10, 1e-9 Pa in optB88-vdW and 1e-1 Pa in RPBE.", "rev-vdW-DF2": 323.0, "r²SCAN+rVV10": 373.0, "optB88-vdW": 373.0}, {"member": "N2H4", "note": "None up to 923 K in RPBE. Perhaps lower in rev-vdW-DF2. With shared crowding, 523 K. The cycles already deposit from 323 K in r²SCAN+rVV10 (solid Cu3N) and 323 K in optB88-vdW (solid Cu3N), and only the favouring of that solid keeps this from counting. How much of it would form wasn't calculated. At 50 °C rev-vdW-DF2 favours solid Cu3N (which is unstable to its elements at 300 °C, and so stands for an impure film) after N2H4, by 0.04 eV an atom. The model keeps such atoms on top, for another dose to remove, so a real film may be less pure, or that solid. Published ALD with this precursor runs at 80 to 175 °C, so any deposition by itself there, and the unlimited growth that follows from it, are probably false. As the precursor lands, a ligand already lets go of much of its hold on the metal, so its binding includes that, and its first barriers aren't those of the whole molecule. Whether a search finds such a form is partly chance, and can make similar precursors' binding differ by over 2 eV. The precursor's carbon has no sink in the model's main runs, so any that stays shuts the face, and limits the growth by assumption. A lack of deposition by the precursor alone, or a window's upper end, is therefore no sign that it's stable. In the other limit, if its carbon can also become graphite with no barrier, which may be too easy, the precursor alone first goes on depositing at 50 °C in rev-vdW-DF2. Only bare C atoms and chains become graphite, so any other fragments can jam the face, and delay that by over 100 K. Near or below the simulated amounts of N*, DFT's layers rebuild the face or react, so their saturation is unsure, and a real face may go on reacting.", "rev-vdW-DF2": 323.0, "r²SCAN+rVV10": 348.0, "optB88-vdW": 373.0}, {"member": "N2O", "note": "None up to 923 K in RPBE. Perhaps lower in rev-vdW-DF2 and optB88-vdW. With shared crowding, 348 K. The cycles already deposit from 423 K in r²SCAN+rVV10 (solid C), and only the favouring of that solid keeps this from counting. How much of it would form wasn't calculated. Published ALD with this precursor runs at 80 to 175 °C, so any deposition by itself there, and the unlimited growth that follows from it, are probably false. As the precursor lands, a ligand already lets go of much of its hold on the metal, so its binding includes that, and its first barriers aren't those of the whole molecule. Whether a search finds such a form is partly chance, and can make similar precursors' binding differ by over 2 eV. The precursor's carbon has no sink in the model's main runs, so any that stays shuts the face, and limits the growth by assumption. A lack of deposition by the precursor alone, or a window's upper end, is therefore no sign that it's stable. In the other limit, if its carbon can also become graphite with no barrier, which may be too easy, the precursor alone first goes on depositing at 50 °C in rev-vdW-DF2. Only bare C atoms and chains become graphite, so any other fragments can jam the face, and delay that by over 100 K. Near or below the simulated amounts of O*, DFT's layers rebuild the face or react, so their saturation is unsure, and a real face may go on reacting.", "rev-vdW-DF2": 323.0, "r²SCAN+rVV10": 473.0, "optB88-vdW": 323.0}, {"member": "NH3", "note": "None up to 923 K in RPBE. Perhaps lower in rev-vdW-DF2, r²SCAN+rVV10 and optB88-vdW. Published ALD with this precursor runs at 80 to 175 °C, so any deposition by itself there, and the unlimited growth that follows from it, are probably false. As the precursor lands, a ligand already lets go of much of its hold on the metal, so its binding includes that, and its first barriers aren't those of the whole molecule. Whether a search finds such a form is partly chance, and can make similar precursors' binding differ by over 2 eV. The precursor's carbon has no sink in the model's main runs, so any that stays shuts the face, and limits the growth by assumption. A lack of deposition by the precursor alone, or a window's upper end, is therefore no sign that it's stable. In the other limit, if its carbon can also become graphite with no barrier, which may be too easy, the precursor alone first goes on depositing at 50 °C in rev-vdW-DF2. Only bare C atoms and chains become graphite, so any other fragments can jam the face, and delay that by over 100 K.", "rev-vdW-DF2": 323.0, "r²SCAN+rVV10": 323.0, "optB88-vdW": 323.0}, {"member": "NH3 and then H2", "note": "None up to 923 K in RPBE. Perhaps lower in rev-vdW-DF2, r²SCAN+rVV10 and optB88-vdW. Published ALD with this precursor runs at 80 to 175 °C, so any deposition by itself there, and the unlimited growth that follows from it, are probably false. As the precursor lands, a ligand already lets go of much of its hold on the metal, so its binding includes that, and its first barriers aren't those of the whole molecule. Whether a search finds such a form is partly chance, and can make similar precursors' binding differ by over 2 eV. The precursor's carbon has no sink in the model's main runs, so any that stays shuts the face, and limits the growth by assumption. A lack of deposition by the precursor alone, or a window's upper end, is therefore no sign that it's stable. In the other limit, if its carbon can also become graphite with no barrier, which may be too easy, the precursor alone first goes on depositing at 50 °C in rev-vdW-DF2. Only bare C atoms and chains become graphite, so any other fragments can jam the face, and delay that by over 100 K.", "rev-vdW-DF2": 323.0, "r²SCAN+rVV10": 323.0, "optB88-vdW": 323.0}, {"member": "O2", "note": "None up to 923 K in RPBE. With shared crowding, 698 K. The cycles already deposit from 498 K in r²SCAN+rVV10 (solid C) and 398 K in optB88-vdW (solid Cu3N), and only the favouring of that solid keeps this from counting. How much of it would form wasn't calculated. At 150 °C rev-vdW-DF2 favours solid CuO after O2, by 0.31 eV an atom. The model keeps such atoms on top, for another dose to remove, so a real film may be less pure, or that solid. Published ALD with this precursor runs at 80 to 175 °C, so any deposition by itself there, and the unlimited growth that follows from it, are probably false. With O2 or O3 alone, all 12 checked published processes of Co, Cu, Ni and W gave oxides, which can't grow in these cycles, so the growth of metallic Cu is probably false. As the precursor lands, a ligand already lets go of much of its hold on the metal, so its binding includes that, and its first barriers aren't those of the whole molecule. Whether a search finds such a form is partly chance, and can make similar precursors' binding differ by over 2 eV. The precursor's carbon has no sink in the model's main runs, so any that stays shuts the face, and limits the growth by assumption. A lack of deposition by the precursor alone, or a window's upper end, is therefore no sign that it's stable. In the other limit, if its carbon can also become graphite with no barrier, which may be too easy, the precursor alone first goes on depositing at 50 °C in rev-vdW-DF2. Only bare C atoms and chains become graphite, so any other fragments can jam the face, and delay that by over 100 K. Near or below the simulated amounts of O*, DFT's layers rebuild the face or react, so their saturation is unsure, and a real face may go on reacting.", "rev-vdW-DF2": 423.0, "r²SCAN+rVV10": 523.0, "optB88-vdW": 498.0}, {"member": "O2 and then H2", "note": "None up to 923 K in RPBE. With shared crowding, 648 K. The cycles already deposit from 398 K in r²SCAN+rVV10 (solid Cu3N) and 398 K in optB88-vdW (solid C), and only the favouring of that solid keeps this from counting. How much of it would form wasn't calculated. At 125 °C rev-vdW-DF2 favours solid CuO after O2, by 0.32 eV an atom; and Cu2O after H2, by 0.03 eV an atom. The model keeps such atoms on top, for another dose to remove, so a real film may be less pure, or that solid. Published ALD with this precursor runs at 80 to 175 °C, so any deposition by itself there, and the unlimited growth that follows from it, are probably false. As the precursor lands, a ligand already lets go of much of its hold on the metal, so its binding includes that, and its first barriers aren't those of the whole molecule. Whether a search finds such a form is partly chance, and can make similar precursors' binding differ by over 2 eV. The precursor's carbon has no sink in the model's main runs, so any that stays shuts the face, and limits the growth by assumption. A lack of deposition by the precursor alone, or a window's upper end, is therefore no sign that it's stable. In the other limit, if its carbon can also become graphite with no barrier, which may be too easy, the precursor alone first goes on depositing at 50 °C in rev-vdW-DF2. Only bare C atoms and chains become graphite, so any other fragments can jam the face, and delay that by over 100 K. Near or below the simulated amounts of O*, DFT's layers rebuild the face or react, so their saturation is unsure, and a real face may go on reacting.", "rev-vdW-DF2": 398.0, "r²SCAN+rVV10": 473.0, "optB88-vdW": 498.0}, {"member": "O2 and then NH3", "note": "None up to 923 K in RPBE. With shared crowding, 498 K. The cycles already deposit from 373 K in r²SCAN+rVV10 (solid Cu3N), and only the favouring of that solid keeps this from counting. How much of it would form wasn't calculated. At 100 °C rev-vdW-DF2 favours solid CuO after O2, by 0.24 eV an atom; and Cu3N (which is unstable to its elements at 300 °C, and so stands for an impure film) after NH3, by 0.09 eV an atom. The model keeps such atoms on top, for another dose to remove, so a real film may be less pure, or that solid. Published ALD with this precursor runs at 80 to 175 °C, so any deposition by itself there, and the unlimited growth that follows from it, are probably false. As the precursor lands, a ligand already lets go of much of its hold on the metal, so its binding includes that, and its first barriers aren't those of the whole molecule. Whether a search finds such a form is partly chance, and can make similar precursors' binding differ by over 2 eV. The precursor's carbon has no sink in the model's main runs, so any that stays shuts the face, and limits the growth by assumption. A lack of deposition by the precursor alone, or a window's upper end, is therefore no sign that it's stable. In the other limit, if its carbon can also become graphite with no barrier, which may be too easy, the precursor alone first goes on depositing at 50 °C in rev-vdW-DF2. Only bare C atoms and chains become graphite, so any other fragments can jam the face, and delay that by over 100 K. Near or below the simulated amounts of NH* and O*, DFT's layers rebuild the face or react, so their saturation is unsure, and a real face may go on reacting.", "rev-vdW-DF2": 373.0, "r²SCAN+rVV10": 398.0, "optB88-vdW": 398.0}, {"member": "O3", "note": "None up to 923 K in RPBE. With shared crowding, 698 K. The cycles already deposit from 473 K in r²SCAN+rVV10 (solid C), and only the favouring of that solid keeps this from counting. How much of it would form wasn't calculated. At 125 °C rev-vdW-DF2 favours solid CuO after O3, by 0.95 eV an atom. The model keeps such atoms on top, for another dose to remove, so a real film may be less pure, or that solid. Published ALD with this precursor runs at 80 to 175 °C, so any deposition by itself there, and the unlimited growth that follows from it, are probably false. With O2 or O3 alone, all 12 checked published processes of Co, Cu, Ni and W gave oxides, which can't grow in these cycles, so the growth of metallic Cu is probably false. As the precursor lands, a ligand already lets go of much of its hold on the metal, so its binding includes that, and its first barriers aren't those of the whole molecule. Whether a search finds such a form is partly chance, and can make similar precursors' binding differ by over 2 eV. The precursor's carbon has no sink in the model's main runs, so any that stays shuts the face, and limits the growth by assumption. A lack of deposition by the precursor alone, or a window's upper end, is therefore no sign that it's stable. In the other limit, if its carbon can also become graphite with no barrier, which may be too easy, the precursor alone first goes on depositing at 50 °C in rev-vdW-DF2. Only bare C atoms and chains become graphite, so any other fragments can jam the face, and delay that by over 100 K. CuO leaves as fast as its vapour pressure in the model allows at 600 to 650 °C in RPBE. That rate is an upper bound, and the pressure can be several powers of ten off, so any etching, onset or end of growth there is unsure. Near or below the simulated amounts of O*, DFT's layers rebuild the face or react, so their saturation is unsure, and a real face may go on reacting.", "rev-vdW-DF2": 398.0, "r²SCAN+rVV10": 498.0, "optB88-vdW": 423.0}, {"member": "O3 and then H2", "note": "None up to 923 K in RPBE. With shared crowding, 648 K. At 125 °C rev-vdW-DF2 favours solid CuO after O3, by 0.95 eV an atom; and Cu2O after H2, by 0.03 eV an atom. The model keeps such atoms on top, for another dose to remove, so a real film may be less pure, or that solid. Published ALD with this precursor runs at 80 to 175 °C, so any deposition by itself there, and the unlimited growth that follows from it, are probably false. As the precursor lands, a ligand already lets go of much of its hold on the metal, so its binding includes that, and its first barriers aren't those of the whole molecule. Whether a search finds such a form is partly chance, and can make similar precursors' binding differ by over 2 eV. The precursor's carbon has no sink in the model's main runs, so any that stays shuts the face, and limits the growth by assumption. A lack of deposition by the precursor alone, or a window's upper end, is therefore no sign that it's stable. In the other limit, if its carbon can also become graphite with no barrier, which may be too easy, the precursor alone first goes on depositing at 50 °C in rev-vdW-DF2. Only bare C atoms and chains become graphite, so any other fragments can jam the face, and delay that by over 100 K. CuO leaves as fast as its vapour pressure in the model allows at 600 to 650 °C in RPBE. That rate is an upper bound, and the pressure can be several powers of ten off, so any etching, onset or end of growth there is unsure. Near or below the simulated amounts of O*, DFT's layers rebuild the face or react, so their saturation is unsure, and a real face may go on reacting.", "rev-vdW-DF2": 398.0, "r²SCAN+rVV10": 398.0, "optB88-vdW": 423.0}, {"member": "Si2H6", "note": "None up to 923 K in r²SCAN+rVV10 and RPBE. Perhaps lower in rev-vdW-DF2 and optB88-vdW. With shared crowding, none. The cycles already deposit from 323 K in r²SCAN+rVV10 (solid Cu15Si4), and only the favouring of that solid keeps this from counting. How much of it would form wasn't calculated. At 50 °C rev-vdW-DF2 favours solid Si after Si2H6, by 0.16 eV an atom. The model keeps such atoms on top, for another dose to remove, so a real film may be less pure, or that solid. Its outcome depends on steps whose tops weren't found. Published ALD with this precursor runs at 80 to 175 °C, so any deposition by itself there, and the unlimited growth that follows from it, are probably false. As the precursor lands, a ligand already lets go of much of its hold on the metal, so its binding includes that, and its first barriers aren't those of the whole molecule. Whether a search finds such a form is partly chance, and can make similar precursors' binding differ by over 2 eV. The precursor's carbon has no sink in the model's main runs, so any that stays shuts the face, and limits the growth by assumption. A lack of deposition by the precursor alone, or a window's upper end, is therefore no sign that it's stable. In the other limit, if its carbon can also become graphite with no barrier, which may be too easy, the precursor alone first goes on depositing at 50 °C in rev-vdW-DF2. Only bare C atoms and chains become graphite, so any other fragments can jam the face, and delay that by over 100 K.", "rev-vdW-DF2": 323.0, "optB88-vdW": 323.0}, {"member": "SiH(CH3)3", "note": "None up to 923 K in RPBE. Perhaps lower in rev-vdW-DF2, r²SCAN+rVV10 and optB88-vdW. Its outcome depends on steps whose tops weren't found. Published ALD with this precursor runs at 80 to 175 °C, so any deposition by itself there, and the unlimited growth that follows from it, are probably false. As the precursor lands, a ligand already lets go of much of its hold on the metal, so its binding includes that, and its first barriers aren't those of the whole molecule. Whether a search finds such a form is partly chance, and can make similar precursors' binding differ by over 2 eV. The precursor's carbon has no sink in the model's main runs, so any that stays shuts the face, and limits the growth by assumption. A lack of deposition by the precursor alone, or a window's upper end, is therefore no sign that it's stable. In the other limit, if its carbon can also become graphite with no barrier, which may be too easy, the precursor alone first goes on depositing at 50 °C in rev-vdW-DF2. Only bare C atoms and chains become graphite, so any other fragments can jam the face, and delay that by over 100 K.", "rev-vdW-DF2": 323.0, "r²SCAN+rVV10": 323.0, "optB88-vdW": 323.0}, {"member": "SiH4", "note": "None up to 923 K in rev-vdW-DF2, r²SCAN+rVV10, optB88-vdW and RPBE. The cycles already deposit from 323 K in rev-vdW-DF2 (solid Si), 323 K in r²SCAN+rVV10 (solid Si) and 323 K in optB88-vdW (solid Si), and only the favouring of that solid keeps this from counting. How much of it would form wasn't calculated. Its outcome depends on steps whose tops weren't found. Published ALD with this precursor runs at 80 to 175 °C, so any deposition by itself there, and the unlimited growth that follows from it, are probably false. As the precursor lands, a ligand already lets go of much of its hold on the metal, so its binding includes that, and its first barriers aren't those of the whole molecule. Whether a search finds such a form is partly chance, and can make similar precursors' binding differ by over 2 eV. The precursor's carbon has no sink in the model's main runs, so any that stays shuts the face, and limits the growth by assumption. A lack of deposition by the precursor alone, or a window's upper end, is therefore no sign that it's stable. In the other limit, if its carbon can also become graphite with no barrier, which may be too easy, the precursor alone first goes on depositing at 50 °C in rev-vdW-DF2. Only bare C atoms and chains become graphite, so any other fragments can jam the face, and delay that by over 100 K."}, {"member": "Zn(C2H5)2", "note": "None up to 923 K in RPBE. Perhaps lower in rev-vdW-DF2 and optB88-vdW. The cycles already deposit from 323 K in r²SCAN+rVV10 (solid Cu5Zn8), and only the favouring of that solid keeps this from counting. How much of it would form wasn't calculated. Published ALD with this precursor runs at 80 to 175 °C, so any deposition by itself there, and the unlimited growth that follows from it, are probably false. As the precursor lands, a ligand already lets go of much of its hold on the metal, so its binding includes that, and its first barriers aren't those of the whole molecule. Whether a search finds such a form is partly chance, and can make similar precursors' binding differ by over 2 eV. The precursor's carbon has no sink in the model's main runs, so any that stays shuts the face, and limits the growth by assumption. A lack of deposition by the precursor alone, or a window's upper end, is therefore no sign that it's stable. In the other limit, if its carbon can also become graphite with no barrier, which may be too easy, the precursor alone first goes on depositing at 50 °C in rev-vdW-DF2. Only bare C atoms and chains become graphite, so any other fragments can jam the face, and delay that by over 100 K. Zn leaves as fast as its vapour pressure in the model allows at 75 to 100 °C in rev-vdW-DF2; 200 to 650 °C in r²SCAN+rVV10. That rate is an upper bound, and the pressure can be several powers of ten off, so any etching, onset or end of growth there is unsure.", "rev-vdW-DF2": 323.0, "r²SCAN+rVV10": 923.0, "optB88-vdW": 323.0}, {"member": "chd", "note": "None up to 923 K in RPBE. Perhaps lower in rev-vdW-DF2, r²SCAN+rVV10 and optB88-vdW. Published ALD with this precursor runs at 80 to 175 °C, so any deposition by itself there, and the unlimited growth that follows from it, are probably false. As the precursor lands, a ligand already lets go of much of its hold on the metal, so its binding includes that, and its first barriers aren't those of the whole molecule. Whether a search finds such a form is partly chance, and can make similar precursors' binding differ by over 2 eV. The precursor's carbon has no sink in the model's main runs, so any that stays shuts the face, and limits the growth by assumption. A lack of deposition by the precursor alone, or a window's upper end, is therefore no sign that it's stable. In the other limit, if its carbon can also become graphite with no barrier, which may be too easy, the precursor alone first goes on depositing at 50 °C in rev-vdW-DF2. Only bare C atoms and chains become graphite, so any other fragments can jam the face, and delay that by over 100 K.", "rev-vdW-DF2": 323.0, "r²SCAN+rVV10": 323.0, "optB88-vdW": 323.0}], "agreement": {"margin": 25.0, "all methods": {"on_each_member's_sign": {"agree": 26, "disagree": 0}, "on_each_pair's_order": {"agree": 109, "disagree": 12, "too_close_to_tell": 204}}, "optB88-vdW against rev-vdW-DF2": {"on_each_member's_sign": {"agree": 26, "disagree": 0}, "on_each_pair's_order": {"agree": 120, "disagree": 0, "too_close_to_tell": 205}, "mean_difference": 17.3, "mean_absolute_difference_as_percent_of_the_mean_size": 5.1, "mean_absolute_difference_in_changes_between_members_as_percent_of_their_mean_size": 89.6}, "r²SCAN+rVV10 against rev-vdW-DF2": {"on_each_member's_sign": {"agree": 25, "disagree": 0}, "on_each_pair's_order": {"agree": 104, "disagree": 8, "too_close_to_tell": 188}, "mean_difference": 50.0, "mean_absolute_difference_as_percent_of_the_mean_size": 14.6, "mean_absolute_difference_in_changes_between_members_as_percent_of_their_mean_size": 271.1}}}, {"quantity": "the width of the film's window of self-limited growth up to 400 °C, in K (25 for each temperature in it)", "methods_and_checks": ["Our own mean-field simulations of thermal ALD on one face of the film, every 25 °C from 50 to 650 °C, with rate constants from plane-wave DFT: rev-vdW-DF2's structures and vibrations, and each functional's single points. Doses are 10 Pa of the precursor for 2 s and 100 Pa of each co-reactant for 10 s. optB88-vdW is close kin to rev-vdW-DF2, and RPBE has no dispersion, which can give a molecule a false barrier to landing. The model has only the film's own surface and buries free carbon only where a quantity says so, so it can miss the decomposition that ends a real window. It assumes that by-products never return, so that an uphill cycle can run, that a dose of Si or B limits itself, and that just one layer of a compound film can react in a cycle, and mixes freely. It also assumes that H and a co-reactant's own species don't crowd the precursor's, though in DFT's layers they do. Many windows rest on that, so a note gives rev-vdW-DF2's value with shared crowding where it differs. Each cycle has its own list of steps, whose choice can change a carbon-bearing precursor's growth hundreds of times, and decide whether there is any. A full layer can jam, since a step's products need their whole size in it, which can give a false lack of growth. Growth can be very sensitive to those sizes: making one residue 7% smaller cut one cycle's a hundredfold, and giving fragments that differ only in H their own sizes, in place of one, moved some onsets by over 200 K, in several functionals alike. Growth counts as the film's where it's near its composition, the precursor doesn't go on depositing with its residues, and no one foreign solid stays favoured, with over one atom a nm² of its foreign elements on the face, through all the doses (in unlimited growth, the precursor's) of the last cycle, or of most of the last ones where they swing. One usually is after some dose, so a real film may be impure. Growth doesn't count as self-limited where a longer dose of the precursor, or of a co-reactant with Al or Zn, was found to raise the deposit steeply, to several layers. All four functionals put every checked deposition from a halide, a carbonyl or RuO4 too far uphill, by about half of its enthalpy's mean size, so a lack of growth, or etching, may be false even where they agree. This model missed our pass mark against published processes (70% of each outcome right, and temperatures within 50 K, better than guessing their median and 75% in order). So did an earlier version, whose cases guided its changes. It ran at its own doses, on flat faces, and is fitted to no case, but wasn't built blind to any. Growth counted, self-limited or not, at any temperature that the paper tried, unless one foreign solid stayed favoured. The figures are rev-vdW-DF2's. Its new cases are too few for a pass. Of 6 processes that grew the metal, it grew it in 3, but all of those are just old cases with one more dose. In 6 that grew an oxide or a nitride, it grew no metal, but nothing else either. For 7 precursors, its temperatures of decomposition were a mean 219 K from the published ones (42% of the absolute temperature; +162 K with its sign), or 120 K (23%; +40 K) if their carbon can become graphite, against 85 K for guessing their median. Many of the published ones are only upper bounds, and one is disputed. On the old cases, which are no test of the changes, it grew the metal in 19 of the 24 that did (RPBE in 4, and rev-vdW-DF2 in 2 if every adsorbate crowds every other), and wrongly in 3 of the 11 that didn't. It was off by 78 K (16%; +58 K) in 18 lowest reported temperatures of growth, against 47 K for guessing, and by 267 K (50%; +255 K) in 8 of decomposition, or 126 K (24%; +37 K) with graphite, against 86 K. Temperatures outside 50 to 650 °C count as those ends, and without graphite 9 of the 15 precursors didn't decompose below 650 °C. Most of the processes that grew the metal burn the ligands of Ru, Rh or Ir, and none confirms the model's growth from a chloride, or of a silicide or an aluminide. The model also missed our pass mark on published processes for Co, Cu, Ni, Pt, W and four nitrides, with no silicide or aluminide among them. They were listed beforehand, but the model was then changed after runs on closely related cycles, and a few weren't calculated. In rev-vdW-DF2 it grew the metal in 13 of 15 that did (7 if every adsorbate crowds every other, and 4 in RPBE), though two of those were only a Cu precursor's own decomposition. The count stayed at 13 until more of nitrogen's steps were added, which made it 14, but that came after these results had been seen, so the gain is no test. It grew the metal in just 2 of 12 more that had been set aside as poorer tests. It grew a conducting nitride in 2 of 10 that did, and only from 450 °C. Of 28 that gave an oxide, another nitride or nothing, it wrongly grew the conductor in 11 (4 with that crowding), and nothing in 14. With O₂ or O₃ as the only co-reactant, all 12 processes of Co, Cu, Ni and W really gave oxides, but it gave the metal in 7. It was off by a mean 122 K (23% of the absolute temperature; +89 K with its sign) in 11 lowest reported temperatures of growth, most of all on the nitrides, against 79 K for guessing their median. In 11 temperatures of decomposition, many only bounds and none on Cu or Ni, it was off by 264 K (51%; +264 K), or 135 K (26%; +84 K) with graphite, against 66 K. Those figures count as 650 °C the 2 that didn't grow below that, and the 7 that didn't decompose (1 with graphite)."], "members": [{"member": "(CH3)2NNH2", "note": "Published ALD with this precursor runs at 80 to 175 °C, so any deposition by itself there, and the unlimited growth that follows from it, are probably false. As the precursor lands, a ligand already lets go of much of its hold on the metal, so its binding includes that, and its first barriers aren't those of the whole molecule. Whether a search finds such a form is partly chance, and can make similar precursors' binding differ by over 2 eV. The precursor's carbon has no sink in the model's main runs, so any that stays shuts the face, and limits the growth by assumption. A lack of deposition by the precursor alone, or a window's upper end, is therefore no sign that it's stable. In the other limit, if its carbon can also become graphite with no barrier, which may be too easy, the precursor alone first goes on depositing at 50 °C in rev-vdW-DF2. Only bare C atoms and chains become graphite, so any other fragments can jam the face, and delay that by over 100 K. Near or below the simulated amounts of N*, DFT's layers rebuild the face or react, so their saturation is unsure, and a real face may go on reacting.", "rev-vdW-DF2": 0.0, "r²SCAN+rVV10": 0.0, "optB88-vdW": 0.0, "RPBE": 0.0}, {"member": "(CH3)3CNH2", "note": "Published ALD with this precursor runs at 80 to 175 °C, so any deposition by itself there, and the unlimited growth that follows from it, are probably false. As the precursor lands, a ligand already lets go of much of its hold on the metal, so its binding includes that, and its first barriers aren't those of the whole molecule. Whether a search finds such a form is partly chance, and can make similar precursors' binding differ by over 2 eV. The precursor's carbon has no sink in the model's main runs, so any that stays shuts the face, and limits the growth by assumption. A lack of deposition by the precursor alone, or a window's upper end, is therefore no sign that it's stable. In the other limit, if its carbon can also become graphite with no barrier, which may be too easy, the precursor alone first goes on depositing at 50 °C in rev-vdW-DF2. Only bare C atoms and chains become graphite, so any other fragments can jam the face, and delay that by over 100 K.", "rev-vdW-DF2": 0.0, "r²SCAN+rVV10": 0.0, "optB88-vdW": 0.0, "RPBE": 0.0}, {"member": "Al(CH3)3", "note": "Published ALD with this precursor runs at 80 to 175 °C, so any deposition by itself there, and the unlimited growth that follows from it, are probably false. As the precursor lands, a ligand already lets go of much of its hold on the metal, so its binding includes that, and its first barriers aren't those of the whole molecule. Whether a search finds such a form is partly chance, and can make similar precursors' binding differ by over 2 eV. The precursor's carbon has no sink in the model's main runs, so any that stays shuts the face, and limits the growth by assumption. A lack of deposition by the precursor alone, or a window's upper end, is therefore no sign that it's stable. In the other limit, if its carbon can also become graphite with no barrier, which may be too easy, the precursor alone first goes on depositing at 50 °C in rev-vdW-DF2. Only bare C atoms and chains become graphite, so any other fragments can jam the face, and delay that by over 100 K.", "rev-vdW-DF2": 0.0, "r²SCAN+rVV10": 0.0, "optB88-vdW": 0.0, "RPBE": 0.0}, {"member": "AlH3(N(CH3)3)", "note": "Published ALD with this precursor runs at 80 to 175 °C, so any deposition by itself there, and the unlimited growth that follows from it, are probably false. As the precursor lands, a ligand already lets go of much of its hold on the metal, so its binding includes that, and its first barriers aren't those of the whole molecule. Whether a search finds such a form is partly chance, and can make similar precursors' binding differ by over 2 eV. The precursor's carbon has no sink in the model's main runs, so any that stays shuts the face, and limits the growth by assumption. A lack of deposition by the precursor alone, or a window's upper end, is therefore no sign that it's stable. In the other limit, if its carbon can also become graphite with no barrier, which may be too easy, the precursor alone first goes on depositing at 50 °C in rev-vdW-DF2. Only bare C atoms and chains become graphite, so any other fragments can jam the face, and delay that by over 100 K.", "rev-vdW-DF2": 0.0, "r²SCAN+rVV10": 0.0, "optB88-vdW": 0.0, "RPBE": 0.0}, {"member": "B2H6", "note": "Published ALD with this precursor runs at 80 to 175 °C, so any deposition by itself there, and the unlimited growth that follows from it, are probably false. As the precursor lands, a ligand already lets go of much of its hold on the metal, so its binding includes that, and its first barriers aren't those of the whole molecule. Whether a search finds such a form is partly chance, and can make similar precursors' binding differ by over 2 eV. The precursor's carbon has no sink in the model's main runs, so any that stays shuts the face, and limits the growth by assumption. A lack of deposition by the precursor alone, or a window's upper end, is therefore no sign that it's stable. In the other limit, if its carbon can also become graphite with no barrier, which may be too easy, the precursor alone first goes on depositing at 50 °C in rev-vdW-DF2. Only bare C atoms and chains become graphite, so any other fragments can jam the face, and delay that by over 100 K.", "rev-vdW-DF2": 0.0, "r²SCAN+rVV10": 0.0, "optB88-vdW": 0.0, "RPBE": 0.0}, {"member": "CH3CH(CH3)OH", "note": "Published ALD with this precursor runs at 80 to 175 °C, so any deposition by itself there, and the unlimited growth that follows from it, are probably false. As the precursor lands, a ligand already lets go of much of its hold on the metal, so its binding includes that, and its first barriers aren't those of the whole molecule. Whether a search finds such a form is partly chance, and can make similar precursors' binding differ by over 2 eV. The precursor's carbon has no sink in the model's main runs, so any that stays shuts the face, and limits the growth by assumption. A lack of deposition by the precursor alone, or a window's upper end, is therefore no sign that it's stable. In the other limit, if its carbon can also become graphite with no barrier, which may be too easy, the precursor alone first goes on depositing at 50 °C in rev-vdW-DF2. Only bare C atoms and chains become graphite, so any other fragments can jam the face, and delay that by over 100 K.", "rev-vdW-DF2": 0.0, "r²SCAN+rVV10": 0.0, "optB88-vdW": 0.0, "RPBE": 0.0}, {"member": "CH3CH2I and then H2", "note": "Published ALD with this precursor runs at 80 to 175 °C, so any deposition by itself there, and the unlimited growth that follows from it, are probably false. As the precursor lands, a ligand already lets go of much of its hold on the metal, so its binding includes that, and its first barriers aren't those of the whole molecule. Whether a search finds such a form is partly chance, and can make similar precursors' binding differ by over 2 eV. The precursor's carbon has no sink in the model's main runs, so any that stays shuts the face, and limits the growth by assumption. A lack of deposition by the precursor alone, or a window's upper end, is therefore no sign that it's stable. In the other limit, if its carbon can also become graphite with no barrier, which may be too easy, the precursor alone first goes on depositing at 50 °C in rev-vdW-DF2. Only bare C atoms and chains become graphite, so any other fragments can jam the face, and delay that by over 100 K. Up to 400 °C the film is etched as CuI in only some functionals (375 to 400 °C in RPBE), so that may be their error. At 375 °C that gas's vapour pressure is about 1e-5 Pa in rev-vdW-DF2, 1e-8 Pa in r²SCAN+rVV10, 1e-5 Pa in optB88-vdW and 1e2 Pa in RPBE.", "rev-vdW-DF2": 0.0, "r²SCAN+rVV10": 0.0, "optB88-vdW": 0.0, "RPBE": 0.0}, {"member": "CH3CH2OH", "note": "Published ALD with this precursor runs at 80 to 175 °C, so any deposition by itself there, and the unlimited growth that follows from it, are probably false. As the precursor lands, a ligand already lets go of much of its hold on the metal, so its binding includes that, and its first barriers aren't those of the whole molecule. Whether a search finds such a form is partly chance, and can make similar precursors' binding differ by over 2 eV. The precursor's carbon has no sink in the model's main runs, so any that stays shuts the face, and limits the growth by assumption. A lack of deposition by the precursor alone, or a window's upper end, is therefore no sign that it's stable. In the other limit, if its carbon can also become graphite with no barrier, which may be too easy, the precursor alone first goes on depositing at 50 °C in rev-vdW-DF2. Only bare C atoms and chains become graphite, so any other fragments can jam the face, and delay that by over 100 K.", "rev-vdW-DF2": 0.0, "r²SCAN+rVV10": 0.0, "optB88-vdW": 0.0, "RPBE": 0.0}, {"member": "H2", "note": "Published ALD with this precursor runs at 80 to 175 °C, so any deposition by itself there, and the unlimited growth that follows from it, are probably false. As the precursor lands, a ligand already lets go of much of its hold on the metal, so its binding includes that, and its first barriers aren't those of the whole molecule. Whether a search finds such a form is partly chance, and can make similar precursors' binding differ by over 2 eV. The precursor's carbon has no sink in the model's main runs, so any that stays shuts the face, and limits the growth by assumption. A lack of deposition by the precursor alone, or a window's upper end, is therefore no sign that it's stable. In the other limit, if its carbon can also become graphite with no barrier, which may be too easy, the precursor alone first goes on depositing at 50 °C in rev-vdW-DF2. Only bare C atoms and chains become graphite, so any other fragments can jam the face, and delay that by over 100 K.", "rev-vdW-DF2": 0.0, "r²SCAN+rVV10": 0.0, "optB88-vdW": 0.0, "RPBE": 0.0}, {"member": "H2O", "note": "Published ALD with this precursor runs at 80 to 175 °C, so any deposition by itself there, and the unlimited growth that follows from it, are probably false. As the precursor lands, a ligand already lets go of much of its hold on the metal, so its binding includes that, and its first barriers aren't those of the whole molecule. Whether a search finds such a form is partly chance, and can make similar precursors' binding differ by over 2 eV. The precursor's carbon has no sink in the model's main runs, so any that stays shuts the face, and limits the growth by assumption. A lack of deposition by the precursor alone, or a window's upper end, is therefore no sign that it's stable. In the other limit, if its carbon can also become graphite with no barrier, which may be too easy, the precursor alone first goes on depositing at 50 °C in rev-vdW-DF2. Only bare C atoms and chains become graphite, so any other fragments can jam the face, and delay that by over 100 K. Near or below the simulated amounts of O*, DFT's layers rebuild the face or react, so their saturation is unsure, and a real face may go on reacting.", "rev-vdW-DF2": 0.0, "r²SCAN+rVV10": 0.0, "optB88-vdW": 0.0, "RPBE": 0.0}, {"member": "H2O2", "note": "Published ALD with this precursor runs at 80 to 175 °C, so any deposition by itself there, and the unlimited growth that follows from it, are probably false. As the precursor lands, a ligand already lets go of much of its hold on the metal, so its binding includes that, and its first barriers aren't those of the whole molecule. Whether a search finds such a form is partly chance, and can make similar precursors' binding differ by over 2 eV. The precursor's carbon has no sink in the model's main runs, so any that stays shuts the face, and limits the growth by assumption. A lack of deposition by the precursor alone, or a window's upper end, is therefore no sign that it's stable. In the other limit, if its carbon can also become graphite with no barrier, which may be too easy, the precursor alone first goes on depositing at 50 °C in rev-vdW-DF2. Only bare C atoms and chains become graphite, so any other fragments can jam the face, and delay that by over 100 K. Near or below the simulated amounts of O*, DFT's layers rebuild the face or react, so their saturation is unsure, and a real face may go on reacting.", "rev-vdW-DF2": 0.0, "r²SCAN+rVV10": 0.0, "optB88-vdW": 0.0, "RPBE": 0.0}, {"member": "HCHO", "note": "Published ALD with this precursor runs at 80 to 175 °C, so any deposition by itself there, and the unlimited growth that follows from it, are probably false. As the precursor lands, a ligand already lets go of much of its hold on the metal, so its binding includes that, and its first barriers aren't those of the whole molecule. Whether a search finds such a form is partly chance, and can make similar precursors' binding differ by over 2 eV. The precursor's carbon has no sink in the model's main runs, so any that stays shuts the face, and limits the growth by assumption. A lack of deposition by the precursor alone, or a window's upper end, is therefore no sign that it's stable. In the other limit, if its carbon can also become graphite with no barrier, which may be too easy, the precursor alone first goes on depositing at 50 °C in rev-vdW-DF2. Only bare C atoms and chains become graphite, so any other fragments can jam the face, and delay that by over 100 K.", "rev-vdW-DF2": 0.0, "r²SCAN+rVV10": 0.0, "optB88-vdW": 0.0, "RPBE": 0.0}, {"member": "HCOOH", "note": "Published ALD with this precursor runs at 80 to 175 °C, so any deposition by itself there, and the unlimited growth that follows from it, are probably false. As the precursor lands, a ligand already lets go of much of its hold on the metal, so its binding includes that, and its first barriers aren't those of the whole molecule. Whether a search finds such a form is partly chance, and can make similar precursors' binding differ by over 2 eV. The precursor's carbon has no sink in the model's main runs, so any that stays shuts the face, and limits the growth by assumption. A lack of deposition by the precursor alone, or a window's upper end, is therefore no sign that it's stable. In the other limit, if its carbon can also become graphite with no barrier, which may be too easy, the precursor alone first goes on depositing at 50 °C in rev-vdW-DF2. Only bare C atoms and chains become graphite, so any other fragments can jam the face, and delay that by over 100 K.", "rev-vdW-DF2": 0.0, "r²SCAN+rVV10": 0.0, "optB88-vdW": 0.0, "RPBE": 0.0}, {"member": "HI and then H2", "note": "Published ALD with this precursor runs at 80 to 175 °C, so any deposition by itself there, and the unlimited growth that follows from it, are probably false. As the precursor lands, a ligand already lets go of much of its hold on the metal, so its binding includes that, and its first barriers aren't those of the whole molecule. Whether a search finds such a form is partly chance, and can make similar precursors' binding differ by over 2 eV. The precursor's carbon has no sink in the model's main runs, so any that stays shuts the face, and limits the growth by assumption. A lack of deposition by the precursor alone, or a window's upper end, is therefore no sign that it's stable. In the other limit, if its carbon can also become graphite with no barrier, which may be too easy, the precursor alone first goes on depositing at 50 °C in rev-vdW-DF2. Only bare C atoms and chains become graphite, so any other fragments can jam the face, and delay that by over 100 K. Up to 400 °C the film is etched as CuI in only some functionals (250 to 400 °C in RPBE), so that may be their error. At 250 °C that gas's vapour pressure is about 1e-9 Pa in rev-vdW-DF2, 1e-13 Pa in r²SCAN+rVV10, 1e-9 Pa in optB88-vdW and 1e-1 Pa in RPBE.", "rev-vdW-DF2": 0.0, "r²SCAN+rVV10": 0.0, "optB88-vdW": 0.0, "RPBE": 0.0}, {"member": "N2H4", "note": "Published ALD with this precursor runs at 80 to 175 °C, so any deposition by itself there, and the unlimited growth that follows from it, are probably false. As the precursor lands, a ligand already lets go of much of its hold on the metal, so its binding includes that, and its first barriers aren't those of the whole molecule. Whether a search finds such a form is partly chance, and can make similar precursors' binding differ by over 2 eV. The precursor's carbon has no sink in the model's main runs, so any that stays shuts the face, and limits the growth by assumption. A lack of deposition by the precursor alone, or a window's upper end, is therefore no sign that it's stable. In the other limit, if its carbon can also become graphite with no barrier, which may be too easy, the precursor alone first goes on depositing at 50 °C in rev-vdW-DF2. Only bare C atoms and chains become graphite, so any other fragments can jam the face, and delay that by over 100 K. Near or below the simulated amounts of N*, DFT's layers rebuild the face or react, so their saturation is unsure, and a real face may go on reacting.", "rev-vdW-DF2": 0.0, "r²SCAN+rVV10": 0.0, "optB88-vdW": 0.0, "RPBE": 0.0}, {"member": "N2O", "note": "Published ALD with this precursor runs at 80 to 175 °C, so any deposition by itself there, and the unlimited growth that follows from it, are probably false. As the precursor lands, a ligand already lets go of much of its hold on the metal, so its binding includes that, and its first barriers aren't those of the whole molecule. Whether a search finds such a form is partly chance, and can make similar precursors' binding differ by over 2 eV. The precursor's carbon has no sink in the model's main runs, so any that stays shuts the face, and limits the growth by assumption. A lack of deposition by the precursor alone, or a window's upper end, is therefore no sign that it's stable. In the other limit, if its carbon can also become graphite with no barrier, which may be too easy, the precursor alone first goes on depositing at 50 °C in rev-vdW-DF2. Only bare C atoms and chains become graphite, so any other fragments can jam the face, and delay that by over 100 K. Near or below the simulated amounts of O*, DFT's layers rebuild the face or react, so their saturation is unsure, and a real face may go on reacting.", "rev-vdW-DF2": 0.0, "r²SCAN+rVV10": 0.0, "optB88-vdW": 0.0, "RPBE": 0.0}, {"member": "NH3", "note": "Published ALD with this precursor runs at 80 to 175 °C, so any deposition by itself there, and the unlimited growth that follows from it, are probably false. As the precursor lands, a ligand already lets go of much of its hold on the metal, so its binding includes that, and its first barriers aren't those of the whole molecule. Whether a search finds such a form is partly chance, and can make similar precursors' binding differ by over 2 eV. The precursor's carbon has no sink in the model's main runs, so any that stays shuts the face, and limits the growth by assumption. A lack of deposition by the precursor alone, or a window's upper end, is therefore no sign that it's stable. In the other limit, if its carbon can also become graphite with no barrier, which may be too easy, the precursor alone first goes on depositing at 50 °C in rev-vdW-DF2. Only bare C atoms and chains become graphite, so any other fragments can jam the face, and delay that by over 100 K.", "rev-vdW-DF2": 0.0, "r²SCAN+rVV10": 0.0, "optB88-vdW": 0.0, "RPBE": 0.0}, {"member": "NH3 and then H2", "note": "Published ALD with this precursor runs at 80 to 175 °C, so any deposition by itself there, and the unlimited growth that follows from it, are probably false. As the precursor lands, a ligand already lets go of much of its hold on the metal, so its binding includes that, and its first barriers aren't those of the whole molecule. Whether a search finds such a form is partly chance, and can make similar precursors' binding differ by over 2 eV. The precursor's carbon has no sink in the model's main runs, so any that stays shuts the face, and limits the growth by assumption. A lack of deposition by the precursor alone, or a window's upper end, is therefore no sign that it's stable. In the other limit, if its carbon can also become graphite with no barrier, which may be too easy, the precursor alone first goes on depositing at 50 °C in rev-vdW-DF2. Only bare C atoms and chains become graphite, so any other fragments can jam the face, and delay that by over 100 K.", "rev-vdW-DF2": 0.0, "r²SCAN+rVV10": 0.0, "optB88-vdW": 0.0, "RPBE": 0.0}, {"member": "O2", "note": "Published ALD with this precursor runs at 80 to 175 °C, so any deposition by itself there, and the unlimited growth that follows from it, are probably false. With O2 or O3 alone, all 12 checked published processes of Co, Cu, Ni and W gave oxides, which can't grow in these cycles, so the growth of metallic Cu is probably false. As the precursor lands, a ligand already lets go of much of its hold on the metal, so its binding includes that, and its first barriers aren't those of the whole molecule. Whether a search finds such a form is partly chance, and can make similar precursors' binding differ by over 2 eV. The precursor's carbon has no sink in the model's main runs, so any that stays shuts the face, and limits the growth by assumption. A lack of deposition by the precursor alone, or a window's upper end, is therefore no sign that it's stable. In the other limit, if its carbon can also become graphite with no barrier, which may be too easy, the precursor alone first goes on depositing at 50 °C in rev-vdW-DF2. Only bare C atoms and chains become graphite, so any other fragments can jam the face, and delay that by over 100 K. Near or below the simulated amounts of O*, DFT's layers rebuild the face or react, so their saturation is unsure, and a real face may go on reacting.", "rev-vdW-DF2": 0.0, "r²SCAN+rVV10": 0.0, "optB88-vdW": 0.0, "RPBE": 0.0}, {"member": "O2 and then H2", "note": "Published ALD with this precursor runs at 80 to 175 °C, so any deposition by itself there, and the unlimited growth that follows from it, are probably false. As the precursor lands, a ligand already lets go of much of its hold on the metal, so its binding includes that, and its first barriers aren't those of the whole molecule. Whether a search finds such a form is partly chance, and can make similar precursors' binding differ by over 2 eV. The precursor's carbon has no sink in the model's main runs, so any that stays shuts the face, and limits the growth by assumption. A lack of deposition by the precursor alone, or a window's upper end, is therefore no sign that it's stable. In the other limit, if its carbon can also become graphite with no barrier, which may be too easy, the precursor alone first goes on depositing at 50 °C in rev-vdW-DF2. Only bare C atoms and chains become graphite, so any other fragments can jam the face, and delay that by over 100 K. Near or below the simulated amounts of O*, DFT's layers rebuild the face or react, so their saturation is unsure, and a real face may go on reacting.", "rev-vdW-DF2": 0.0, "r²SCAN+rVV10": 0.0, "optB88-vdW": 0.0, "RPBE": 0.0}, {"member": "O2 and then NH3", "note": "Published ALD with this precursor runs at 80 to 175 °C, so any deposition by itself there, and the unlimited growth that follows from it, are probably false. As the precursor lands, a ligand already lets go of much of its hold on the metal, so its binding includes that, and its first barriers aren't those of the whole molecule. Whether a search finds such a form is partly chance, and can make similar precursors' binding differ by over 2 eV. The precursor's carbon has no sink in the model's main runs, so any that stays shuts the face, and limits the growth by assumption. A lack of deposition by the precursor alone, or a window's upper end, is therefore no sign that it's stable. In the other limit, if its carbon can also become graphite with no barrier, which may be too easy, the precursor alone first goes on depositing at 50 °C in rev-vdW-DF2. Only bare C atoms and chains become graphite, so any other fragments can jam the face, and delay that by over 100 K. Near or below the simulated amounts of NH* and O*, DFT's layers rebuild the face or react, so their saturation is unsure, and a real face may go on reacting.", "rev-vdW-DF2": 0.0, "r²SCAN+rVV10": 0.0, "optB88-vdW": 0.0, "RPBE": 0.0}, {"member": "O3", "note": "Published ALD with this precursor runs at 80 to 175 °C, so any deposition by itself there, and the unlimited growth that follows from it, are probably false. With O2 or O3 alone, all 12 checked published processes of Co, Cu, Ni and W gave oxides, which can't grow in these cycles, so the growth of metallic Cu is probably false. As the precursor lands, a ligand already lets go of much of its hold on the metal, so its binding includes that, and its first barriers aren't those of the whole molecule. Whether a search finds such a form is partly chance, and can make similar precursors' binding differ by over 2 eV. The precursor's carbon has no sink in the model's main runs, so any that stays shuts the face, and limits the growth by assumption. A lack of deposition by the precursor alone, or a window's upper end, is therefore no sign that it's stable. In the other limit, if its carbon can also become graphite with no barrier, which may be too easy, the precursor alone first goes on depositing at 50 °C in rev-vdW-DF2. Only bare C atoms and chains become graphite, so any other fragments can jam the face, and delay that by over 100 K. CuO leaves as fast as its vapour pressure in the model allows at 600 to 650 °C in RPBE. That rate is an upper bound, and the pressure can be several powers of ten off, so any etching, onset or end of growth there is unsure. Near or below the simulated amounts of O*, DFT's layers rebuild the face or react, so their saturation is unsure, and a real face may go on reacting.", "rev-vdW-DF2": 0.0, "r²SCAN+rVV10": 0.0, "optB88-vdW": 0.0, "RPBE": 0.0}, {"member": "O3 and then H2", "note": "Published ALD with this precursor runs at 80 to 175 °C, so any deposition by itself there, and the unlimited growth that follows from it, are probably false. As the precursor lands, a ligand already lets go of much of its hold on the metal, so its binding includes that, and its first barriers aren't those of the whole molecule. Whether a search finds such a form is partly chance, and can make similar precursors' binding differ by over 2 eV. The precursor's carbon has no sink in the model's main runs, so any that stays shuts the face, and limits the growth by assumption. A lack of deposition by the precursor alone, or a window's upper end, is therefore no sign that it's stable. In the other limit, if its carbon can also become graphite with no barrier, which may be too easy, the precursor alone first goes on depositing at 50 °C in rev-vdW-DF2. Only bare C atoms and chains become graphite, so any other fragments can jam the face, and delay that by over 100 K. CuO leaves as fast as its vapour pressure in the model allows at 600 to 650 °C in RPBE. That rate is an upper bound, and the pressure can be several powers of ten off, so any etching, onset or end of growth there is unsure. Near or below the simulated amounts of O*, DFT's layers rebuild the face or react, so their saturation is unsure, and a real face may go on reacting.", "rev-vdW-DF2": 0.0, "r²SCAN+rVV10": 0.0, "optB88-vdW": 0.0, "RPBE": 0.0}, {"member": "Si2H6", "note": "Its outcome depends on steps whose tops weren't found. Published ALD with this precursor runs at 80 to 175 °C, so any deposition by itself there, and the unlimited growth that follows from it, are probably false. As the precursor lands, a ligand already lets go of much of its hold on the metal, so its binding includes that, and its first barriers aren't those of the whole molecule. Whether a search finds such a form is partly chance, and can make similar precursors' binding differ by over 2 eV. The precursor's carbon has no sink in the model's main runs, so any that stays shuts the face, and limits the growth by assumption. A lack of deposition by the precursor alone, or a window's upper end, is therefore no sign that it's stable. In the other limit, if its carbon can also become graphite with no barrier, which may be too easy, the precursor alone first goes on depositing at 50 °C in rev-vdW-DF2. Only bare C atoms and chains become graphite, so any other fragments can jam the face, and delay that by over 100 K.", "rev-vdW-DF2": 0.0, "r²SCAN+rVV10": 0.0, "optB88-vdW": 0.0, "RPBE": 0.0}, {"member": "SiH(CH3)3", "note": "Its outcome depends on steps whose tops weren't found. Published ALD with this precursor runs at 80 to 175 °C, so any deposition by itself there, and the unlimited growth that follows from it, are probably false. As the precursor lands, a ligand already lets go of much of its hold on the metal, so its binding includes that, and its first barriers aren't those of the whole molecule. Whether a search finds such a form is partly chance, and can make similar precursors' binding differ by over 2 eV. The precursor's carbon has no sink in the model's main runs, so any that stays shuts the face, and limits the growth by assumption. A lack of deposition by the precursor alone, or a window's upper end, is therefore no sign that it's stable. In the other limit, if its carbon can also become graphite with no barrier, which may be too easy, the precursor alone first goes on depositing at 50 °C in rev-vdW-DF2. Only bare C atoms and chains become graphite, so any other fragments can jam the face, and delay that by over 100 K.", "rev-vdW-DF2": 0.0, "r²SCAN+rVV10": 0.0, "optB88-vdW": 0.0, "RPBE": 0.0}, {"member": "SiH4", "note": "Its outcome depends on steps whose tops weren't found. Published ALD with this precursor runs at 80 to 175 °C, so any deposition by itself there, and the unlimited growth that follows from it, are probably false. As the precursor lands, a ligand already lets go of much of its hold on the metal, so its binding includes that, and its first barriers aren't those of the whole molecule. Whether a search finds such a form is partly chance, and can make similar precursors' binding differ by over 2 eV. The precursor's carbon has no sink in the model's main runs, so any that stays shuts the face, and limits the growth by assumption. A lack of deposition by the precursor alone, or a window's upper end, is therefore no sign that it's stable. In the other limit, if its carbon can also become graphite with no barrier, which may be too easy, the precursor alone first goes on depositing at 50 °C in rev-vdW-DF2. Only bare C atoms and chains become graphite, so any other fragments can jam the face, and delay that by over 100 K.", "rev-vdW-DF2": 0.0, "r²SCAN+rVV10": 0.0, "optB88-vdW": 0.0, "RPBE": 0.0}, {"member": "Zn(C2H5)2", "note": "Published ALD with this precursor runs at 80 to 175 °C, so any deposition by itself there, and the unlimited growth that follows from it, are probably false. As the precursor lands, a ligand already lets go of much of its hold on the metal, so its binding includes that, and its first barriers aren't those of the whole molecule. Whether a search finds such a form is partly chance, and can make similar precursors' binding differ by over 2 eV. The precursor's carbon has no sink in the model's main runs, so any that stays shuts the face, and limits the growth by assumption. A lack of deposition by the precursor alone, or a window's upper end, is therefore no sign that it's stable. In the other limit, if its carbon can also become graphite with no barrier, which may be too easy, the precursor alone first goes on depositing at 50 °C in rev-vdW-DF2. Only bare C atoms and chains become graphite, so any other fragments can jam the face, and delay that by over 100 K. Zn leaves as fast as its vapour pressure in the model allows at 75 to 100 °C in rev-vdW-DF2; 200 to 650 °C in r²SCAN+rVV10. That rate is an upper bound, and the pressure can be several powers of ten off, so any etching, onset or end of growth there is unsure.", "rev-vdW-DF2": 0.0, "r²SCAN+rVV10": 0.0, "optB88-vdW": 0.0, "RPBE": 0.0}, {"member": "chd", "note": "Published ALD with this precursor runs at 80 to 175 °C, so any deposition by itself there, and the unlimited growth that follows from it, are probably false. As the precursor lands, a ligand already lets go of much of its hold on the metal, so its binding includes that, and its first barriers aren't those of the whole molecule. Whether a search finds such a form is partly chance, and can make similar precursors' binding differ by over 2 eV. The precursor's carbon has no sink in the model's main runs, so any that stays shuts the face, and limits the growth by assumption. A lack of deposition by the precursor alone, or a window's upper end, is therefore no sign that it's stable. In the other limit, if its carbon can also become graphite with no barrier, which may be too easy, the precursor alone first goes on depositing at 50 °C in rev-vdW-DF2. Only bare C atoms and chains become graphite, so any other fragments can jam the face, and delay that by over 100 K.", "rev-vdW-DF2": 0.0, "r²SCAN+rVV10": 0.0, "optB88-vdW": 0.0, "RPBE": 0.0}], "agreement": {"margin": 25.0, "all methods but RPBE": {"on_each_member's_sign": {"agree": 0, "disagree": 0, "too_close_to_tell": 28}, "on_each_pair's_order": {"agree": 0, "disagree": 0, "too_close_to_tell": 378}}, "all methods": {"on_each_member's_sign": {"agree": 0, "disagree": 0, "too_close_to_tell": 28}, "on_each_pair's_order": {"agree": 0, "disagree": 0, "too_close_to_tell": 378}}, "r²SCAN+rVV10 against rev-vdW-DF2": {"on_each_member's_sign": {"agree": 0, "disagree": 0, "too_close_to_tell": 28}, "on_each_pair's_order": {"agree": 0, "disagree": 0, "too_close_to_tell": 378}, "mean_difference": 0.0, "mean_absolute_difference_as_percent_of_the_mean_size": null, "mean_absolute_difference_in_changes_between_members_as_percent_of_their_mean_size": null}, "optB88-vdW against rev-vdW-DF2": {"on_each_member's_sign": {"agree": 0, "disagree": 0, "too_close_to_tell": 28}, "on_each_pair's_order": {"agree": 0, "disagree": 0, "too_close_to_tell": 378}, "mean_difference": 0.0, "mean_absolute_difference_as_percent_of_the_mean_size": null, "mean_absolute_difference_in_changes_between_members_as_percent_of_their_mean_size": null}, "RPBE against rev-vdW-DF2": {"on_each_member's_sign": {"agree": 0, "disagree": 0, "too_close_to_tell": 28}, "on_each_pair's_order": {"agree": 0, "disagree": 0, "too_close_to_tell": 378}, "mean_difference": 0.0, "mean_absolute_difference_as_percent_of_the_mean_size": null, "mean_absolute_difference_in_changes_between_members_as_percent_of_their_mean_size": null}}}]}